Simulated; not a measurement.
{"subject": "The ideal tensile strength of the Σ5 (310)[001] symmetric tilt boundary of Cu (fcc), with Ge in place of Cu", "series": ["Tensile strength of the Σ5 (310)[001] symmetric tilt boundary of Cu (fcc) with guests, at 4.9 atoms per nm²", "Tensile strength of grain boundaries of Cu (fcc) with Ge"], "method": "Plane-wave PAW DFT in VASP 6.6.1 (our patched build, which its runs name), at 0 K, without vibrations or spin–orbit coupling. A periodic bicrystal is stretched along its boundaries' normal, with its width held at the bulk's and no shear strain, and its atoms are relaxed at each step. The strength is the highest normal stress on that path. r²SCAN, PBEsol and RPBE each have a path of their own, on their own lattice and with their own random shaking. The cell is too small for a crack or a dislocation to start locally, so this is an ideal strength, far above a real one. The cell has 40 sites, is 3.6 Å across at its narrowest, and has two equivalent boundaries about 12 Å apart. Their starting form was proposed by a search on potentials, relaxed by DFT in our DFT code, and scaled to VASP's lattice. Strains count from that clean cell's height. Each boundary has one Ge atom for every 0.20 nm², started at the site that was lowest for it in a wider cell, though another may be lower at this coverage. Whether so much would gather there isn't tested. A large guest's path starts compressed, and that of a small one on a site may start stretched. The clean boundary is pulled in the same cell, which may be wider than its smallest repeat, and so weaker. The steps are of 3% strain, until the stress has fallen by a fifth, or for three steps after its highest. A bicrystal goes on past such a fall while it has slid more than it has opened, and for up to six steps after its highest while its stress is rising again. Two more, of 1.5% and 0.75%, then start from the highest point so far, and from any earlier peak that it fell a fifth from. Each step's start is shaken by 0.02 Å, and relaxed without symmetry, by an optimiser of ours, to 0.008 eV/Å, or until its stress is 30% under the highest. So a stress that is marked as not fully relaxed shows only where we stopped, and might have fallen to nothing. No test for saddles follows, and the highest point usually lies slightly past an instability. The datasets are Cu and Ge_d, the cutoff is 450 eV, and the Gaussian smearing is 0.15 eV. The bicrystal's mesh is 8×5×1. Stresses are corrected for the basis's own (Pulay) stress, which was found from the bulk's energies, and is +0.9 GPa in r²SCAN. The k-points that are listed for the lattice's runs are counted before the crystal's symmetry reduced them. The paths have no spin.", "known_errors": "In our tests, other shaking and a finer k-mesh changed 15 strengths of six boundaries by a median 2%, but one by over 10% (Cu with Bi), and moved Cu's stresses before the peak by up to 9% of its strength, and Al's by about 5%. Merely rerunning an Ir boundary that rearranges changed its strength by up to 12%. Doubling the cell's narrow side lowered the strength of Mo's Σ5 (310) by 11%, and made the Σ3 (111) of Mo and W give way sooner too, but didn't change that of NiAl's Σ5 (310). A second code, our DFT code, with the unstretched cell's height and shear relaxed, gave seven r²SCAN strengths from 5% lower to 0.5% higher. ", "lab_check": "This sort passed its lab check, of the sign of a guest's effect in metals, but with no margin. By the median of two or three boundaries, r²SCAN had the right sign for 36 of 37 pairs of guest and metal that mechanical tests find embrittled, and for 4 of 6 that they find strengthened. Three of those six changes are within 2% of zero, and it wrongly has Th weaken Ir by about 30%. Two more pairs had too few values. Most of the measurements are loose, and the strengths' sizes are unchecked.", "the_clean_boundary": {"strain_percent_and_stress_GPa": {"r²SCAN": [[0.0, 1.0], [3.0, 5.9], [6.0, 10.0], [9.0, 12.5], [12.0, 15.1], [15.0, 17.3], [15.75, 17.5], [16.5, 10.7, "not fully relaxed"], [18.0, 11.9, "not fully relaxed"], [21.0, 11.5, "not fully relaxed"], [24.0, 10.8, "not fully relaxed"]], "PBEsol": [[0.0, 0.9], [3.0, 6.2], [6.0, 10.4], [9.0, 13.7], [12.0, 16.0], [15.0, 18.0], [16.5, 18.6], [17.25, 11.4, "not fully relaxed"], [18.0, 12.5, "not fully relaxed"]], "RPBE": [[0.0, 0.6], [3.0, 4.5], [6.0, 7.5], [9.0, 9.6], [12.0, 11.4], [15.0, 12.7], [15.75, 12.6], [16.5, 8.4, "not fully relaxed"], [18.0, 8.3, "not fully relaxed"]]}, "strength_GPa": {"r²SCAN": 17.5, "PBEsol": 18.6, "RPBE": 12.7}, "r²SCAN_at_the_highest_stress": {"mean_sideways_stress_GPa": 12.2, "shear_stress_on_the_plane_GPa": 0.0}, "r²SCAN_structures": {"most_stretched_bond": {"atoms": "Cu–Cu", "length_A": {"at_0_percent": 2.89, "at_the_highest_stress": 4.15}, "its_nearer_atom_from_a_boundary_A": 0.0}, "roomiest_hole": {"at_0_percent": {"radius_to_the_nearest_nucleus_A": 2.0, "that_atom's_first_distance_from_a_boundary_A": 2}, "at_the_highest_stress": {"radius_to_the_nearest_nucleus_A": 2.2, "that_atom's_first_distance_from_a_boundary_A": 1}, "at_24_percent_not_fully_relaxed": {"radius_to_the_nearest_nucleus_A": 3.0, "that_atom's_first_distance_from_a_boundary_A": 2}}, "largest_sideways_slip_between_neighbours_A": {"at_the_highest_stress": 0.2, "at_24_percent_not_fully_relaxed": 2.2}}}, "the_boundary_with_Ge": {"strain_percent_and_stress_GPa": {"r²SCAN": [[0.0, -2.1], [3.0, 3.4], [6.0, 7.9], [9.0, 11.2], [12.0, 13.3], [13.5, 13.8], [14.25, 9.4, "not fully relaxed"], [15.0, 9.1, "not fully relaxed"], [18.0, 9.0, "not fully relaxed"], [21.0, 9.4, "not fully relaxed"]], "PBEsol": [[0.0, -2.1], [3.0, 3.7], [6.0, 8.3], [9.0, 11.8], [12.0, 14.2], [15.0, 14.8], [15.75, 8.9, "not fully relaxed"], [16.5, 10.4, "not fully relaxed"], [18.0, 9.2, "not fully relaxed"], [21.0, 10.1, "not fully relaxed"], [24.0, 9.8, "not fully relaxed"]], "RPBE": [[0.0, -1.5], [3.0, 2.7], [6.0, 6.1], [9.0, 8.6], [12.0, 10.2], [13.5, 10.3], [14.25, 7.0, "not fully relaxed"], [15.0, 6.0, "not fully relaxed"]]}, "strength_GPa": {"r²SCAN": 13.8, "PBEsol": 14.8, "RPBE": 10.3}, "r²SCAN_at_the_highest_stress": {"mean_sideways_stress_GPa": 9.1, "shear_stress_on_the_plane_GPa": 0.0}, "r²SCAN_structures": {"most_stretched_bond": {"atoms": "Cu–Cu", "length_A": {"at_0_percent": 2.92, "at_the_highest_stress": 3.91}, "its_nearer_atom_from_a_boundary_A": 0.1}, "roomiest_hole": {"at_0_percent": {"radius_to_the_nearest_nucleus_A": 2.0, "that_atom's_first_distance_from_a_boundary_A": 0}, "at_the_highest_stress": {"radius_to_the_nearest_nucleus_A": 2.2, "that_atom's_first_distance_from_a_boundary_A": 1}, "at_21_percent_not_fully_relaxed": {"radius_to_the_nearest_nucleus_A": 2.8, "that_atom's_first_distance_from_a_boundary_A": 1}}, "largest_sideways_slip_between_neighbours_A": {"at_the_highest_stress": 0.4, "at_21_percent_not_fully_relaxed": 2.2}}}, "result": {"strength_GPa": {"r²SCAN": 13.8, "PBEsol": 14.8, "RPBE": 10.3}, "change_from_the_clean_boundary_percent": {"r²SCAN": -21.0, "PBEsol": -20.5, "RPBE": -19.1}, "agreement": "The methods span 30% of the highest strength. In r²SCAN, PBEsol and RPBE it's weaker than the clean boundary."}, "structure": {"about": "The bicrystal at its highest stress, relaxed in r²SCAN, in Cartesian Å. Its boundaries began near 0.5 and 0.0 of its height.", "cell": [[3.583, 0.0, 0.0], [0.0, 5.665, 0.0], [0.0, 0.0, 26.462]], "atoms": ["Cu 2.71 4.94 0.81", "Cu 0.91 0.92 0.08", "Cu 0.92 3.21 1.31", "Cu 2.71 1.52 1.96", "Cu 0.92 5.49 2.55", "Cu 2.71 3.79 3.17", "Cu 0.92 2.12 3.79", "Cu 2.71 0.43 4.43", "Cu 0.92 4.42 5.02", "Cu 2.71 2.74 5.64", "Cu 0.92 1.05 6.26", "Cu 2.71 5.03 6.88", "Cu 0.92 3.35 7.49", "Cu 2.71 1.66 8.11", "Cu 0.92 5.64 8.73", "Cu 2.71 3.98 9.33", "Cu 0.92 2.26 9.96", "Cu 2.71 0.56 10.58", "Cu 0.91 4.54 11.24", "Cu 0.89 0.73 14.03", "Cu 2.68 4.75 13.30", "Cu 2.68 2.47 14.54", "Cu 0.89 4.15 15.19", "Cu 2.68 0.18 15.77", "Cu 0.88 1.87 16.40", "Cu 2.68 3.55 17.01", "Cu 0.88 5.24 17.65", "Cu 2.67 1.25 18.25", "Cu 0.88 2.93 18.86", "Cu 2.67 4.62 19.49", "Cu 0.88 0.64 20.10", "Cu 2.67 2.32 20.71", "Cu 0.88 4.01 21.34", "Cu 2.68 0.03 21.96", "Cu 0.89 1.69 22.55", "Cu 2.68 3.41 23.18", "Cu 0.89 5.11 23.81", "Cu 2.68 1.13 24.47", "Ge 2.70 2.75 11.85", "Ge 0.89 2.92 25.08"]}, "run_times": ["r²SCAN stresses of the perfect crystal, for its lattice, in VASP (1 atoms): 138 s on 16 vCPUs (AMD EPYC).", "PBEsol stresses of the perfect crystal, for its lattice, in VASP (1 atoms): 50 s on 16 vCPUs (AMD EPYC).", "RPBE stresses of the perfect crystal, for its lattice, in VASP (1 atoms): 86 s on 16 vCPUs (AMD EPYC).", "r²SCAN relaxation in VASP, 21 runs (40 atoms): 884 to 6,742 s each on 32 vCPUs (AMD EPYC, Intel Xeon).", "PBEsol relaxation in VASP, 20 runs (40 atoms): 345 to 6,182 s each on 32 vCPUs (AMD EPYC, Intel Xeon).", "RPBE relaxation in VASP, 17 runs (40 atoms): 751 to 2,721 s each on 32 vCPUs (AMD EPYC, Intel Xeon)."]}